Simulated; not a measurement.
{"formula": "V6MoIr", "space_group": "Amm2", "property": "Bader charges", "method": {"name": "r²SCAN, with Bader's analysis of the density", "program": "our DFT code", "known_error": "In our tests on over 100 crystals, our DFT code's and VASP's mean charges of an element differed by 0.01 e in the median, and by about 0.3 e at most, in perchlorates, where our DFT code's match a calculation with all the electrons."}, "notes": ["Sites are numbered by element in the order of the structure's list, and are given only where an element's atoms differ by 0.05 e or more.", "A Bader charge is not an oxidation state: in a salt it's usually smaller, and in an alloy it also counts how the atoms share the space.", "Our own script averages the atoms' charges, and gives any maximum of the density on a bond between two like atoms of a non-metal or metalloid to those atoms.", "Electrons between the atoms, as in an electride, count as an atom's unless the density has a maximum there.", "The values leave out spin–orbit coupling."], "values": {"mean_charges_e": {"V": 0.5, "Mo": -0.77, "Ir": -2.21}, "charges_of_unlike_sites_e": {"V1": 0.32, "V2": 0.33, "V3": 0.57, "V4": 0.59}, "mean_basin_volumes_Å3": {"V": 11.3, "Mo": 17.8, "Ir": 22.1}}, "structure": {"cell": {"a": 4.232, "b": 6.012, "c": 8.483}, "sites": [["V", "2a", 0, 0, 0], ["V", "2b", 0.5, 0, 0.2436], ["V", "4d", 0, 0.2439, 0.247], ["V", "4e", 0.5, 0.2482, 0.997], ["Mo", "2a", 0, 0, 0.4964], ["Ir", "2b", 0.5, 0, 0.7502]], "relaxed_in": "r²SCAN", "starting_structure": "a guess, made by putting other elements into another crystal's structure, and relaxing or resizing it with learned potentials"}, "ground_state": {"method": "r²SCAN", "program": "our DFT code", "energy_above_hull_meV_per_atom": 4, "magnetic_order": "none"}, "run_times": {"this_property": ["Our DFT code, r²SCAN single point with Bader charges (8 atoms, 768 k-points): 54 s on 4 vCPUs (AMD EPYC)."]}}